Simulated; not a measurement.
{"formula": "Zr5Si3B", "space_group": "P6_3/mcm", "property": "Bader charges", "method": {"name": "r²SCAN, with Bader's analysis of the density", "program": "our DFT code", "known_error": "In our tests on over 100 crystals, our DFT code's and VASP's mean charges of an element differed by 0.01 e in the median, and by about 0.3 e at most, in perchlorates, where our DFT code's match a calculation with all the electrons."}, "notes": ["Sites are numbered by element in the order of the structure's list, and are given only where an element's atoms differ by 0.05 e or more.", "A Bader charge is not an oxidation state: in a salt it's usually smaller, and in an alloy it also counts how the atoms share the space.", "Our own script averages the atoms' charges, and gives any maximum of the density on a bond between two like atoms of a non-metal or metalloid to those atoms.", "Electrons between the atoms, as in an electride, count as an atom's unless the density has a maximum there."], "values": {"mean_charges_e": {"Zr": 1.37, "Si": -1.74, "B": -1.63}, "charges_of_unlike_sites_e": {"Zr1": 1.14, "Zr2": 1.52}, "mean_basin_volumes_Å3": {"Zr": 14.6, "Si": 23.6, "B": 14.3}}, "structure": {"cell": {"a": 8.059, "c": 5.614}, "sites": [["Zr", "4d", "1/3", "2/3", 0], ["Zr", "6g", 0.2442, 0, 0.25], ["Si", "6g", 0.6037, 0, 0.25], ["B", "2b", 0, 0, 0]], "relaxed_in": "r²SCAN", "starting_structure": "a guess, made by putting other elements into another crystal's structure, and relaxing or resizing it with learned potentials"}, "ground_state": {"method": "r²SCAN", "program": "our DFT code", "energy_above_hull_meV_per_atom": 79, "magnetic_order": "none"}, "run_times": {"this_property": ["Our DFT code, r²SCAN single point with Bader charges (18 atoms, 324 k-points): 46 s on 4 vCPUs (Intel Xeon)."]}}